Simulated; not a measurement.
{"material": "F-43m GaAs(110) on Pnma LaFeO₃(100)", "family": "junctions of semiconductors and insulators", "design": {"substrate": "LaFeO3", "film": "GaAs", "fit": 1}, "method": "One abrupt interface between two stoichiometric slabs in vacuum, at 0 K, with the film strained to the substrate. Indices are on the axes of each space group's standard setting. Each crystal was relaxed beforehand in r²SCAN+rVV10 in VASP. The learned potential PET-MAD ranked its faces and endings, and with D3 chose the arrangement, and but for magnetic metals and some other magnets set the film's thinning and inner displacements and each slab's far face, which DFT holds as they are. r²SCAN+rVV10 in our DFT code (PAW, 480 eV, dipole correction) relaxed up to 6 Å on each side of the interface, and the same atoms of each slab alone, for up to three pairs of endings. The values are those of the pair with the highest work of separation less the cost of its two cuts, which is the potential's less what the bare slabs gain in DFT. Band edges are those of the unstrained bulk crystals in HSE06, plus any spin–orbit shift from r²SCAN in VASP, lined up by the atoms' potentials in each slab's middle, and followed to the interface along any field there.", "check_against_measurements": {"summary": "The valence offsets were compared with published measurements on 103 pairs, whatever face was measured, and the conduction offsets on 40, many of them derived from measured gaps. They were 0.91 and 0.93 eV off (root mean square). Half of the valence offsets were within 0.38 eV, but 19 missed by over 1 eV, and the worst by 3.9 eV. Sorted afterwards, those with a face that is said to be made neutral by a partly filled plane, or with a warning of a field, did no better than predicting no change, and those with a gap of over 6 eV were about 1.2 eV off. The work and the dipole are unchecked. About a fifth of the library was added after this comparison: most of its magnets, ordered alloys and semimetals, every crystal of over 24 atoms, and those with Pr, Nd or a noble gas.", "properties": {"valence offset": {"bar": "missed, with a mean error in a change of 0.92 eV, against a bar of 0.35 and 1.76 for predicting no change", "least_change_taken_as_resolved": "0.95 eV"}, "conduction offset": {"bar": "missed, with a mean error in a change of 0.70 eV, against a bar of 0.35 and 1.42 for predicting no change", "least_change_taken_as_resolved": "0.95 eV"}}}, "known_limit": "Our DFT code often warns that a k-mesh, which is shifted off Γ, lacks the crystal's symmetry. For 107 bulk crystals with that warning, the HSE06 gaps were within 0.1 eV of VASP's. Its effect on the slabs is untested.", "warnings": ["HSE06 can miss a magnet's gap by over 1 eV. It makes those of iron(III)'s and chromium(III)'s oxides too wide, and those of manganese(II)'s compounds too narrow.", "Nothing tests how far the two crystals would react in time, or whether this interface could be grown. Other faces, endings or oxygen contents can give very different values."], "substrate": {"formula": "LaFeO3", "space_group": "Pnma", "lattice_lengths_A": [5.544, 7.82, 5.533], "face": "(100)", "cells_in_the_ending": 1, "outer_planes_before_relaxing": "O₂, LaFe₂O₂ at 1.2 Å, La at 1.4 Å, O₂ at 2.4 Å", "on_the_relaxed_bare_face": "each element's outermost atom lies at a depth of 0.0 Å for O, 0.8 Å for La and 1.0 Å for Fe", "space_group_note": "The group is that without the spins. The cell was relaxed in a magnetic order of lower symmetry.", "hse06_gap_eV": 3.66, "r2scan_rvv10_gap_without_spin_orbit_coupling_eV": 1.7, "spin_orbit_coupling_included": false, "bare_ionisation_energy_eV": 6.53, "bare_electron_affinity_eV": 2.88}, "film": {"formula": "GaAs", "space_group": "F-43m", "lattice_lengths_A": [5.65, 5.65, 5.65], "face": "(110)", "cells_in_the_ending": 1, "outer_planes_before_relaxing": "GaAs, GaAs at 2.0 Å", "on_the_relaxed_bare_face": "each element's outermost atom lies at a depth of 0.0 Å for As and 0.7 Å for Ga", "note": "The lattice lengths are the unstrained crystal's, and the bare levels the strained film's.", "hse06_gap_eV": 1.31, "r2scan_rvv10_gap_without_spin_orbit_coupling_eV": 1.02, "spin_orbit_coupling_included": true, "bare_ionisation_energy_eV": 5.13, "bare_electron_affinity_eV": 3.82}, "fit": "2 cells of GaAs(110) on 1 of LaFeO₃(100), with [001] along [001], in 43.3 Å² and 118 atoms; the film is strained by −2.1% and −2.1% in the plane and +1.3% along its normal", "values": {"valence_offset_eV": 2.65, "conduction_offset_eV": 0.3, "work_of_separation_J_per_m2": 1.35, "shortest_distance_across_A": 1.95, "interface_dipole_eV": 1.24, "alignment": "staggered (type II), with the lower conduction edge in LaFeO₃ and the higher valence edge in GaAs"}, "standard_errors": {}, "definitions": {"valence_offset_eV": "The film's valence edge less the substrate's.", "conduction_offset_eV": "The film's conduction edge less the substrate's.", "work_of_separation_J_per_m2": "The energy to part the interface into two relaxed slabs, with the film still strained.", "shortest_distance_across_A": "The shortest distance between an atom of the substrate and one of the film.", "interface_dipole_eV": "How far joining raises the film's levels against the substrate's, from where a common vacuum level puts them."}, "search": ["the learned potential PET-MAD, with D3's dispersion, relaxed 32 placings of 2 pairs of endings, and has a work of separation of 1.45 J/m² for this one", "LaFeO₃ ends, before relaxing and in one cell of its face, in O₂, LaFe₂O₂ at 1.2 Å, La at 1.4 Å, O₂ at 2.4 Å", "GaAs ends, before relaxing and in one cell of its face, in GaAs, GaAs at 2.0 Å", "the potential has no spin, and was given Ga in place of Fe"], "other_endings": ["in the same DFT with LaFeO₃ ending in O, O at 0.4 Å, LaFe₂O₂ at 1.5 Å, La at 1.7 Å (the cut goes through a plane of O₂, and leaves it partly filled, with O), which ranks 0.61 J/m² behind: valence offset +2.35 eV, conduction offset −0.01 eV, dipole +0.83 eV and work of separation 0.75 J/m², with a bare ionisation energy of 6.64 eV for LaFeO₃ and Ga–O nearest across (its joined cell's furthest atom, of O, moved 0.62 Å)"], "bonding": "shortest distance across 1.95 Å (Ga–O, the film's atom first); contacts within 1.17 times their covalent radii and 0.7 Å of both atoms' shortest: Ga–O 4.6 per nm² at 1.95 Å, As–La 4.6 per nm² at 3.13–3.20 Å", "magnetism": ["bulk LaFeO₃ is antiferromagnetic, with 4.0 µB on Fe, which came lowest from 4 collinear starts in VASP's r²SCAN before it was relaxed, by 93 meV for each magnetic atom; longer and non-collinear orders weren't tried, and the real crystal's may differ", "in our DFT code's spheres, which differ from VASP's, its magnetic atoms nearest the interface have 3.6 µB on Fe, against 3.6 µB on Fe at the bare face; inside the slab they have 3.8 µB on Fe", "LaFeO₃'s cells are counted as magnetic ones, and its slab's moments needn't cancel", "LaFeO₃'s edges leave out spin–orbit coupling", "with spins started as in the bulk, the joined cell has 0.0 µB, and its parts 0.0"], "moments_of_the_structures_atoms_bohr_magnetons": [-0.18, 0.18, 0.0, 0.0, 3.6, -3.6, -0.0, -0.0, 0.01, -0.01, -0.06, 0.06, -0.0, -0.0, -3.72, 3.72, 0.0, -0.0, 0.0, -0.0, -0.01, 0.01, -0.0, 0.0, 3.78, -3.78, -0.0, 0.0, -0.0, 0.0, 0.01, -0.01, -0.0, 0.0, -3.78, 3.78, -0.0, 0.0, 0.0, -0.0, -0.01, 0.01, -0.0, -0.0, 3.78, -3.78, 0.0, 0.0, -0.02, 0.02, 0.01, -0.01, -0.0, -0.0, -3.74, 3.74, 0.0, -0.0, -0.07, 0.07, -0.01, 0.01, -0.0, -0.0, 3.63, -3.63, -0.0, 0.0, -0.12, 0.12, 0.0, 0.0, 0.0, -0.0, 0.0, -0.0, 0.0, -0.0, -0.0, 0.0, 0.0, -0.0, -0.0, 0.0, 0.0, -0.0, -0.0, 0.0, 0.0, -0.0, -0.0, 0.0, 0.0, -0.0, 0.0, -0.0, -0.0, 0.0, 0.0, -0.0, -0.0, 0.0, 0.0, -0.0, -0.0, 0.0, 0.0, -0.0, -0.0, 0.0, 0.0, -0.0, -0.0, 0.0, 0.0, -0.0, -0.0, 0.0], "structure": {"cell_A": [[5.533, 0.0, 0.0], [0.0, 7.82, 0.0], [0.0, 0.0, 56.0]], "symbols": "O O La O Fe Fe O La O O O O La O Fe Fe O La O O O O La O Fe Fe O La O O O O La O Fe Fe O La O O O O La O Fe Fe O La O O O O La O Fe Fe O La O O O O La O Fe Fe O La O O Ga As Ga As Ga As Ga As Ga As Ga As Ga As Ga As Ga As Ga As Ga As Ga As Ga As Ga As Ga As Ga As Ga As Ga As Ga As Ga As Ga As Ga As Ga As Ga As", "substrate_atoms": 70, "positions_from_the_learned_potential_A": [[3.8, 3.82, 6.63], [3.81, 0.09, 6.63], [2.93, 5.87, 7.46], [0.4, 1.96, 7.5], [5.38, 0.09, 7.67], [5.38, 3.83, 7.67], [5.34, 5.86, 7.66], [2.82, 1.96, 7.68], [1.54, 4.14, 8.7], [1.54, 7.59, 8.7], [4.35, 3.64, 9.27], [4.35, 0.26, 9.27], [0.08, 5.86, 10.15], [2.38, 1.95, 10.29], [2.75, 0.02, 10.33], [2.75, 3.89, 10.33], [3.1, 5.86, 10.32], [5.51, 1.95, 10.53], [1.22, 4.21, 11.55], [1.22, 7.52, 11.55], [3.97, 3.6, 11.89], [3.97, 0.31, 11.89], [2.73, 5.86, 12.93], [0.41, 1.95, 13.02], [0.0, 0.0, 13.1], [0.0, 3.91, 13.1], [5.12, 5.86, 13.17], [2.8, 1.95, 13.26], [1.56, 4.22, 14.3], [1.56, 7.51, 14.3], [4.33, 3.6, 14.66], [4.33, 0.31, 14.66], [0.04, 5.86, 15.7], [2.35, 1.95, 15.79], [2.77, 0.0, 15.87], [2.77, 3.91, 15.87], [3.18, 5.86, 15.95], [5.5, 1.95, 16.03], [1.21, 4.22, 17.07], [1.21, 7.51, 17.07], [3.97, 3.6, 17.44], [3.97, 0.31, 17.44], [2.73, 5.86, 18.47], [0.41, 1.95, 18.56], [0.0, 0.0, 18.64], [0.0, 3.91, 18.64], [5.12, 5.86, 18.72], [2.8, 1.95, 18.81], [1.56, 4.22, 19.84], [1.56, 7.51, 19.84], [4.33, 3.65, 20.23], [4.33, 0.26, 20.23], [0.03, 5.86, 21.21], [2.47, 1.96, 21.35], [2.77, 7.8, 21.4], [2.78, 3.93, 21.4], [3.12, 5.87, 21.5], [0.02, 1.96, 21.45], [1.19, 4.12, 22.51], [1.19, 7.61, 22.51], [3.81, 3.68, 23.16], [3.81, 0.22, 23.16], [2.69, 5.87, 24.06], [0.23, 1.96, 23.84], [5.52, 7.77, 23.98], [5.52, 3.96, 23.98], [5.15, 5.87, 23.83], [2.54, 1.96, 24.29], [1.37, 4.04, 25.29], [1.37, 7.7, 25.29], [2.83, 1.96, 48.68], [1.64, 0.0, 49.37], [0.5, 0.01, 47.18], [4.61, 1.96, 47.06], [3.23, 1.97, 45.04], [1.81, 0.01, 45.08], [0.48, 0.01, 43.04], [4.61, 1.97, 43.04], [3.25, 1.97, 41.02], [1.84, 0.01, 41.02], [0.48, 0.01, 38.99], [4.61, 1.97, 38.99], [3.25, 1.97, 36.97], [1.84, 0.01, 36.97], [0.48, 0.01, 34.95], [4.61, 1.97, 34.95], [3.25, 1.97, 32.92], [1.84, 0.01, 32.92], [0.48, 0.02, 30.9], [4.59, 1.96, 30.9], [3.28, 1.96, 28.83], [1.86, 0.01, 28.9], [0.39, 7.77, 26.97], [4.53, 1.96, 26.76], [2.83, 5.87, 48.68], [1.64, 3.91, 49.37], [0.5, 3.92, 47.18], [4.61, 5.87, 47.06], [3.23, 5.88, 45.04], [1.81, 3.92, 45.08], [0.48, 3.92, 43.04], [4.61, 5.88, 43.04], [3.25, 5.88, 41.02], [1.84, 3.92, 41.02], [0.48, 3.92, 38.99], [4.61, 5.88, 38.99], [3.25, 5.88, 36.97], [1.84, 3.92, 36.97], [0.48, 3.92, 34.95], [4.61, 5.88, 34.95], [3.25, 5.88, 32.92], [1.84, 3.92, 32.92], [0.48, 3.91, 30.9], [4.62, 5.88, 30.93], [3.27, 5.88, 28.9], [1.86, 3.92, 28.9], [0.39, 3.98, 26.97], [4.41, 5.87, 26.8]], "relaxed_positions_A": [[3.8, 3.82, 6.63], [3.81, 0.09, 6.63], [2.93, 5.87, 7.46], [0.4, 1.96, 7.5], [5.38, 0.09, 7.67], [5.38, 3.83, 7.67], [5.34, 5.86, 7.66], [2.82, 1.96, 7.68], [1.54, 4.14, 8.7], [1.54, 7.59, 8.7], [4.35, 3.64, 9.27], [4.35, 0.26, 9.27], [0.08, 5.86, 10.15], [2.38, 1.95, 10.29], [2.75, 0.02, 10.33], [2.75, 3.89, 10.33], [3.1, 5.86, 10.32], [5.51, 1.95, 10.53], [1.22, 4.21, 11.55], [1.22, 7.52, 11.55], [3.97, 3.6, 11.89], [3.97, 0.31, 11.89], [2.73, 5.86, 12.93], [0.41, 1.95, 13.02], [0.0, 0.0, 13.1], [0.0, 3.91, 13.1], [5.12, 5.86, 13.17], [2.8, 1.95, 13.26], [1.56, 4.22, 14.3], [1.56, 7.51, 14.3], [4.33, 3.6, 14.66], [4.33, 0.31, 14.66], [0.04, 5.86, 15.7], [2.35, 1.95, 15.79], [2.77, 0.0, 15.87], [2.77, 3.91, 15.87], [3.18, 5.86, 15.95], [5.5, 1.95, 16.03], [1.21, 4.22, 17.07], [1.21, 7.51, 17.07], [3.97, 3.6, 17.44], [3.97, 0.31, 17.44], [2.73, 5.86, 18.47], [0.41, 1.95, 18.56], [0.0, 0.0, 18.64], [0.0, 3.91, 18.64], [5.12, 5.86, 18.72], [2.8, 1.95, 18.81], [1.56, 4.22, 19.84], [1.56, 7.51, 19.84], [4.33, 3.64, 20.24], [4.33, 0.27, 20.24], [0.02, 5.86, 21.23], [2.43, 1.96, 21.31], [2.77, 7.81, 21.44], [2.77, 3.92, 21.44], [3.12, 5.87, 21.51], [0.01, 1.96, 21.49], [1.13, 4.12, 22.5], [1.13, 7.61, 22.5], [3.76, 3.68, 23.18], [3.76, 0.24, 23.18], [2.68, 5.87, 24.11], [0.22, 1.96, 23.86], [5.5, 7.77, 24.02], [5.5, 3.96, 24.02], [5.16, 5.86, 23.83], [2.55, 1.96, 24.38], [1.44, 4.04, 25.31], [1.44, 7.69, 25.31], [2.84, 1.96, 48.7], [1.64, 0.0, 49.39], [0.5, 0.01, 47.2], [4.61, 1.96, 47.07], [3.24, 1.96, 45.06], [1.82, 0.01, 45.1], [0.48, 0.01, 43.06], [4.61, 1.97, 43.06], [3.25, 1.96, 41.03], [1.84, 0.01, 41.03], [0.48, 0.01, 39.01], [4.61, 1.97, 39.01], [3.25, 1.96, 36.99], [1.84, 0.01, 36.99], [0.48, 0.01, 34.96], [4.61, 1.97, 34.96], [3.25, 1.96, 32.94], [1.84, 0.01, 32.94], [0.48, 0.02, 30.92], [4.59, 1.96, 30.91], [3.29, 1.96, 28.84], [1.86, 0.01, 28.91], [0.42, 7.76, 26.97], [4.56, 1.96, 26.77], [2.84, 5.87, 48.7], [1.64, 3.91, 49.39], [0.5, 3.92, 47.2], [4.61, 5.87, 47.07], [3.24, 5.87, 45.06], [1.82, 3.92, 45.1], [0.48, 3.92, 43.06], [4.61, 5.87, 43.06], [3.25, 5.87, 41.03], [1.84, 3.92, 41.03], [0.48, 3.92, 39.01], [4.61, 5.87, 39.01], [3.25, 5.87, 36.99], [1.84, 3.92, 36.99], [0.48, 3.92, 34.96], [4.61, 5.87, 34.96], [3.25, 5.87, 32.94], [1.84, 3.92, 32.94], [0.48, 3.91, 30.92], [4.62, 5.87, 30.93], [3.28, 5.87, 28.9], [1.86, 3.92, 28.91], [0.42, 3.98, 26.97], [4.43, 5.87, 26.79]], "largest_force_eV_per_A": 0.055}, "run_times": ["structure search with the learned potential PET-MAD and D3 (118 atoms): 265 s on 16 vCPUs (Intel Xeon).", "r²SCAN+rVV10 potentials and edges of a bulk crystal in our DFT code, 2 runs (2 to 20 atoms): 9 to 11 s each on 16 vCPUs (AMD EPYC, Intel Xeon).", "HSE06 band edges of a bulk crystal in our DFT code, 2 runs (2 to 20 atoms): 11 to 29 s each on 16 vCPUs (AMD EPYC, Intel Xeon).", "r²SCAN+rVV10 relaxation of a slab in our DFT code, 5 runs (48 to 118 atoms): 54 to 1,161 s each on 16 vCPUs (AMD EPYC, Intel Xeon).", "r²SCAN+rVV10 single point of a slab in our DFT code, 5 runs (48 to 118 atoms): 34 to 620 s each on 16 vCPUs (Intel Xeon)."]}